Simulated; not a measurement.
{"formula": "Rb2RaTa2O7", "space_group": "I4/mmm", "property": "Bader charges", "method": {"name": "r²SCAN, with Bader's analysis of the density", "program": "our DFT code", "known_error": "In our tests on over 100 crystals, our DFT code's and VASP's mean charges of an element differed by 0.01 e in the median, and by about 0.3 e at most, in perchlorates, where our DFT code's match a calculation with all the electrons."}, "notes": ["Sites are numbered by element in the order of the structure's list, and are given only where an element's atoms differ by 0.05 e or more.", "A Bader charge is not an oxidation state: in a salt it's usually smaller, and in an alloy it also counts how the atoms share the space.", "Our own script averages the atoms' charges, and gives any maximum of the density on a bond between two like atoms of a non-metal or metalloid to those atoms.", "The values leave out spin–orbit coupling.", "The remaining notes are on the crystal's structure and ground state.", "Nearly all the compounds of Ra from which the hull is built are copies of like elements' compounds, so a missing competing phase is likelier than usual.", "The gap in r²SCAN is typically 20 to 30% too narrow, by our tests.", "With spin–orbit coupling a gap in r²SCAN is usually too narrow, so it needn't be nearer the real one than the gap without."], "structure": {"cell": {"a": 4.051, "c": 22.861}, "sites": [["Rb", "4e", 0, 0, 0.1931], ["Ra", "2a", 0, 0, 0], ["Ta", "4e", 0, 0, 0.4035], ["O", "2b", 0, 0, 0.5], ["O", "4e", 0, 0, 0.3231], ["O", "8g", 0, 0.5, 0.0903]], "relaxed_in": "r²SCAN", "starting_structure": "a guess, made by putting other elements into another crystal's structure, with its cell estimated from like compounds, by learned potentials and a fit to DFT's volumes"}, "values": {"mean_charges_e": {"Rb": 0.85, "Ra": 1.61, "Ta": 2.96, "O": -1.32}, "charges_of_unlike_sites_e": {"O1": -1.42, "O2": -1.24, "O3": -1.33}, "mean_basin_volumes_Å3": {"Rb": 24.5, "Ra": 22.7, "Ta": 9.3, "O": 13.9}}, "ground_state": {"method": "r²SCAN", "program": "our DFT code", "energy_above_hull_meV_per_atom": 0, "magnetic_order": "none"}, "run_times": {"this_property": ["Our DFT code, r²SCAN single point with Bader charges (12 atoms, 243 k-points): 24 s on 4 vCPUs (Intel Xeon)."]}}